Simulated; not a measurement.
{"material": "Fm-3m TiN(100) on R-3 CaPdF₆(01-12)", "family": "metals on semiconductors and insulators", "design": {"substrate": "CaPdF6", "film": "TiN", "fit": 1}, "method": "One abrupt interface between two stoichiometric slabs in vacuum, at 0 K, with the film strained to the substrate. Indices are on the axes of each space group's standard setting. Each crystal was relaxed beforehand in r²SCAN+rVV10 in VASP. The learned potential PET-MAD ranked its faces and endings, and with D3 chose the arrangement, and but for magnetic metals and some other magnets set the film's thinning and inner displacements and each slab's far face, which DFT holds as they are. r²SCAN+rVV10 in our DFT code (PAW, 480 eV, dipole correction) relaxed up to 6 Å on each side of the interface, and the same atoms of each slab alone, for up to three pairs of endings. The values are those of the pair with the highest work of separation less the cost of its two cuts, which is the potential's less what the bare slabs gain in DFT. Band edges are those of the unstrained bulk crystals in HSE06, plus any spin–orbit shift from r²SCAN in VASP, lined up by the atoms' potentials in each slab's middle, and followed to the interface along any field there.", "check_against_measurements": {"summary": "The barriers were compared with published measurements on 249 pairs, whatever face was measured and with a pair's two barriers related by its measured gap, and were 0.45 eV off for electrons and 0.53 for holes (root mean square), with the largest misses on wide gaps. Their differences between two substrates under one metal beat predicting none, though for electrons only narrowly without the gaps of over 5 eV, but those between two metals on one substrate didn't: they were 0.44 eV off against 0.38, though 70% of those measured at 0.2 eV or more had the right sign. The works were compared with those of 62 pairs, mostly from liquid drops on ceramics or glass and then raised by 28% (the median by which the solid metals' calculated surface energies exceed their liquids' measured surface tensions), and were 0.76 J/m² too high on average, most of all on nitrides, SiC and diamond, and their differences were worse than predicting none (1.04 against 0.54 J/m²). The dipole is unchecked. Where two metals' barriers were calculated to differ by 0.65 eV or more, the measured difference was typically a third of that, so a ranking of metals is the calculation's, and may not hold in real contacts. The 25 electron barriers that were calculated at 0.6 eV or less, with 1.5 eV or more for holes, were 0.5 eV too low on average. About a fifth of the library was added after this comparison: most of its magnets, ordered alloys and semimetals, every crystal of over 24 atoms, and those with Pr, Nd or a noble gas. Eleven electron barriers with those metals, seven of them Cr's, were then 0.77 eV off, or 0.43 without Cr on BN, which was 2.2 eV too low. Three more were stopped unfinished.", "properties": {"electron barrier": {"bar": "missed, with an error in a change of substrate of 0.63 eV, against a bar of 0.40 and 1.31 for predicting no change", "least_change_taken_as_resolved": "0.65 eV"}, "hole barrier": {"bar": "missed, with an error in a change of substrate of 0.80 eV, against a bar of 0.40 and 1.71 for predicting no change", "least_change_taken_as_resolved": "0.8 eV"}}, "failed": {"a barrier's change between two metals on one substrate": "an error of 0.44 eV, against a bar of 0.40 and 0.38 for predicting no change", "work of separation": "an error in a change of 1.04 J/m², against a bar of 0.45 and 0.54 for predicting no change"}}, "known_limit": "Against measurements of liquid metals on crystals with a gap, this method's works of separation did worse than predicting no change. They are those of ideal, clean faces, and can be many times the measured ones, above all on diamond, SiC and nitrides. Our DFT code often warns that a k-mesh, which is shifted off Γ, lacks the crystal's symmetry. For 107 bulk crystals with that warning, the HSE06 gaps were within 0.1 eV of VASP's. Its effect on the slabs is untested.", "warnings": ["Nothing tests how far the two crystals would react in time, or whether this interface could be grown. Other faces, endings or oxygen contents can give very different values."], "caution": "Some of these results are doubtful; see the notes after them.", "substrate": {"formula": "CaPdF6", "space_group": "R-3", "lattice_lengths_A": [5.058, 5.058, 14.7], "face": "(01-12)", "cells_in_the_ending": 1, "outer_planes_before_relaxing": "F, F₂ at 1.0 Å, CaPd at 1.7 Å, F₂ at 2.3 Å", "on_the_relaxed_bare_face": "each element's outermost atom lies at a depth of 0.0 Å for F, 1.4 Å for Pd and 1.4 Å for Ca", "hse06_gap_eV": 4.43, "r2scan_rvv10_gap_without_spin_orbit_coupling_eV": 2.65, "spin_orbit_coupling_included": true, "bare_ionisation_energy_eV": 10.15, "bare_electron_affinity_eV": 5.71}, "film": {"formula": "TiN", "space_group": "Fm-3m", "lattice_lengths_A": [4.233, 4.233, 4.233], "face": "(100)", "cells_in_the_ending": 1, "outer_planes_before_relaxing": "TiN, TiN at 2.1 Å", "on_the_relaxed_bare_face": "each element's outermost atom lies at a depth of 0.0 Å for N and 0.2 Å for Ti", "note": "The lattice lengths are the unstrained crystal's, and the bare levels the strained film's.", "bare_work_function_eV": 2.84}, "fit": "10 cells of TiN(100) on 3 of CaPdF₆(01-12), with [011] along [01-1-1], in 86.6 Å² and 240 atoms; the film is strained by +1.4% and −4.7% in the plane and +0.7% along its normal", "values": {"electron_barrier_eV": 0.66, "hole_barrier_eV": 3.77, "work_of_separation_J_per_m2": 3.73, "shortest_distance_across_A": 1.75, "interface_dipole_eV": -3.54}, "standard_errors": {}, "definitions": {"electron_barrier_eV": "The substrate's conduction edge less the Fermi level.", "hole_barrier_eV": "The Fermi level less the substrate's valence edge.", "work_of_separation_J_per_m2": "The energy to part the interface into two relaxed slabs, with the film still strained.", "shortest_distance_across_A": "The shortest distance between an atom of the substrate and one of the film.", "interface_dipole_eV": "How far joining raises the film's levels against the substrate's, from where a common vacuum level puts them."}, "search": ["the learned potential PET-MAD, with D3's dispersion, relaxed 32 placings, and has a work of separation of 3.73 J/m² for this one", "CaPdF₆ ends, before relaxing and in one cell of its face, in F, F₂ at 1.0 Å, CaPd at 1.7 Å, F₂ at 2.3 Å", "TiN ends, before relaxing and in one cell of its face, in TiN, TiN at 2.1 Å"], "other_endings": [], "bonding": "shortest distance across 1.75 Å (Ti–F, the film's atom first); contacts within 1.17 times their covalent radii and 0.7 Å of both atoms' shortest: Ti–F 11.6 per nm² at 1.75–1.99 Å", "structure": {"cell_A": [[0.0, 5.704, 0.0], [-15.174, 0.0, 0.0], [0.0, 0.0, 44.8]], "symbols": "F F F Ca Pd F F F F F F Ca Pd F F F F F F Ca Pd F F F F F F Ca Pd F F F F F F Ca Pd F F F F F F Ca Pd F F F F F F Ca Pd F F F F F F Ca Pd F F F F F F Ca Pd F F F F F F Ca Pd F F F F F F Ca Pd F F F F F F Ca Pd F F F F F F Ca Pd F F F F F F Ca Pd F F F F F F Ca Pd F F F Ti N Ti N Ti N Ti N Ti N Ti N Ti N Ti N Ti N Ti N Ti N Ti N Ti N Ti N Ti N Ti N Ti N Ti N Ti N Ti N Ti N Ti N Ti N Ti N Ti N Ti N Ti N Ti N Ti N Ti N Ti N Ti N Ti N Ti N Ti N Ti N Ti N Ti N Ti N Ti N Ti N Ti N Ti N Ti N Ti N Ti N Ti N Ti N Ti N Ti N Ti N Ti N Ti N Ti N Ti N Ti N Ti N Ti N Ti N Ti N", "substrate_atoms": 120, "positions_from_the_learned_potential_A": [[-6.68, 5.68, 6.94], [-9.08, 0.58, 7.96], [-8.26, 3.66, 7.94], [-10.02, 2.44, 8.7], [-7.54, 5.33, 8.58], [-6.84, 1.29, 9.22], [-6.0, 4.36, 9.19], [-8.38, 4.96, 10.29], [-9.23, 2.14, 10.73], [-6.59, 2.76, 11.73], [-5.75, 0.16, 11.78], [-7.59, 4.68, 12.4], [-10.12, 1.83, 12.4], [-9.43, 3.51, 13.01], [-8.57, 0.91, 13.06], [-5.91, 1.52, 14.09], [-6.73, 4.38, 14.48], [-9.13, 4.99, 15.5], [-8.28, 2.39, 15.55], [-10.12, 1.22, 16.16], [-7.59, 4.07, 16.16], [-6.9, 0.04, 16.78], [-6.04, 3.15, 16.82], [-8.44, 3.76, 17.85], [-9.26, 0.92, 18.24], [-6.6, 1.53, 19.27], [-5.75, 4.64, 19.31], [-7.6, 3.48, 19.86], [-10.12, 0.61, 19.9], [-9.38, 2.27, 20.52], [-8.62, 5.36, 20.75], [-5.85, 0.37, 21.69], [-5.12, 3.38, 22.8], [-7.75, 3.54, 22.6], [-8.13, 4.81, 25.18], [-9.4, 5.1, 23.1], [-6.53, 2.69, 23.9], [-4.9, 4.81, 25.16], [-5.11, 1.87, 25.15], [-7.96, 1.95, 25.18], [-1.62, 5.68, 6.94], [-4.02, 0.58, 7.96], [-3.2, 3.66, 7.94], [-4.96, 2.44, 8.7], [-2.48, 5.33, 8.58], [-1.78, 1.29, 9.22], [-0.94, 4.36, 9.19], [-3.33, 4.96, 10.29], [-4.17, 2.14, 10.73], [-1.53, 2.76, 11.73], [-0.69, 0.16, 11.78], [-2.53, 4.68, 12.4], [-5.06, 1.83, 12.4], [-4.37, 3.51, 13.01], [-3.51, 0.91, 13.06], [-0.86, 1.52, 14.09], [-1.67, 4.38, 14.48], [-4.07, 4.99, 15.5], [-3.22, 2.39, 15.55], [-5.06, 1.22, 16.16], [-2.53, 4.07, 16.16], [-1.84, 0.04, 16.78], [-0.99, 3.15, 16.82], [-3.38, 3.76, 17.85], [-4.2, 0.92, 18.24], [-1.54, 1.53, 19.27], [-0.69, 4.64, 19.31], [-2.54, 3.47, 19.83], [-5.06, 0.63, 19.91], [-4.37, 2.32, 20.5], [-3.53, 5.4, 20.64], [-0.66, 0.31, 21.72], [-2.39, 4.02, 22.3], [-1.92, 4.53, 25.1], [-2.75, 1.39, 22.8], [-4.11, 5.37, 22.97], [-2.23, 2.9, 23.87], [-14.22, 4.67, 25.22], [-14.28, 1.84, 25.15], [-1.98, 1.6, 25.31], [-11.74, 5.68, 6.94], [-14.14, 0.58, 7.96], [-13.32, 3.66, 7.94], [-15.08, 2.44, 8.7], [-12.6, 5.33, 8.58], [-11.89, 1.29, 9.22], [-11.06, 4.36, 9.19], [-13.44, 4.96, 10.29], [-14.29, 2.14, 10.73], [-11.65, 2.76, 11.73], [-10.81, 0.16, 11.78], [-12.65, 4.68, 12.4], [0.0, 1.83, 12.4], [-14.49, 3.51, 13.01], [-13.63, 0.91, 13.06], [-10.97, 1.52, 14.09], [-11.79, 4.38, 14.48], [-14.19, 4.99, 15.5], [-13.33, 2.39, 15.55], [0.0, 1.22, 16.16], [-12.65, 4.07, 16.16], [-11.96, 0.04, 16.78], [-11.1, 3.15, 16.82], [-13.5, 3.76, 17.85], [-14.32, 0.92, 18.24], [-11.66, 1.53, 19.27], [-10.8, 4.64, 19.31], [-12.62, 3.46, 19.85], [-15.16, 0.61, 19.92], [-14.5, 2.3, 20.51], [-13.62, 5.36, 20.69], [-11.06, 0.32, 21.52], [-10.83, 3.77, 22.14], [-13.34, 3.16, 22.57], [-12.48, 0.57, 23.61], [-14.16, 5.14, 22.99], [-11.62, 2.22, 22.95], [-10.91, 4.69, 25.13], [-9.79, 1.52, 23.31], [-11.12, 1.93, 25.34], [-12.61, 3.28, 37.66], [-14.12, 1.86, 37.86], [-14.13, 1.85, 35.64], [-12.61, 3.28, 35.66], [-12.61, 3.28, 33.55], [-14.12, 1.85, 33.52], [-14.13, 1.85, 31.41], [-12.61, 3.28, 31.43], [-12.61, 3.28, 29.3], [-14.12, 1.85, 29.28], [-14.14, 1.84, 26.92], [-12.62, 3.28, 27.22], [-9.57, 3.28, 37.66], [-11.09, 1.86, 37.86], [-11.09, 1.85, 35.64], [-9.57, 3.28, 35.66], [-9.57, 3.28, 33.55], [-11.09, 1.85, 33.52], [-11.09, 1.85, 31.4], [-9.57, 3.28, 31.43], [-9.57, 3.29, 29.3], [-11.09, 1.85, 29.28], [-11.1, 1.86, 27.1], [-9.57, 3.3, 27.22], [-6.54, 3.28, 37.66], [-8.05, 1.86, 37.86], [-8.06, 1.85, 35.64], [-6.54, 3.28, 35.66], [-6.54, 3.28, 33.55], [-8.05, 1.85, 33.52], [-8.05, 1.85, 31.38], [-6.54, 3.28, 31.43], [-6.54, 3.29, 29.29], [-8.05, 1.86, 29.25], [-8.06, 1.87, 27.08], [-6.53, 3.29, 27.18], [-3.5, 3.28, 37.66], [-5.02, 1.86, 37.86], [-5.02, 1.85, 35.64], [-3.5, 3.28, 35.66], [-3.5, 3.28, 33.55], [-5.02, 1.85, 33.52], [-5.02, 1.85, 31.37], [-3.5, 3.28, 31.43], [-3.51, 3.28, 29.3], [-5.02, 1.85, 29.25], [-5.02, 1.85, 27.1], [-3.5, 3.27, 27.18], [-0.47, 3.28, 37.66], [-1.98, 1.86, 37.86], [-1.99, 1.85, 35.64], [-0.47, 3.28, 35.66], [-0.47, 3.28, 33.55], [-1.98, 1.85, 33.52], [-1.99, 1.85, 31.38], [-0.47, 3.28, 31.44], [-0.46, 3.27, 29.31], [-1.98, 1.85, 29.28], [-1.98, 1.83, 27.21], [-0.47, 3.26, 27.22], [-12.61, 0.43, 37.66], [-14.12, 4.71, 37.86], [-14.13, 4.71, 35.64], [-12.61, 0.43, 35.66], [-12.61, 0.43, 33.55], [-14.12, 4.71, 33.52], [-14.12, 4.7, 31.39], [-12.61, 0.43, 31.43], [-12.61, 0.42, 29.3], [-14.12, 4.7, 29.27], [-14.13, 4.7, 27.08], [-12.61, 0.42, 27.2], [-9.57, 0.43, 37.66], [-11.09, 4.71, 37.86], [-11.09, 4.71, 35.64], [-9.57, 0.43, 35.66], [-9.57, 0.43, 33.55], [-11.09, 4.71, 33.52], [-11.09, 4.71, 31.4], [-9.57, 0.43, 31.43], [-9.58, 0.43, 29.3], [-11.09, 4.71, 29.26], [-11.08, 4.71, 26.93], [-9.58, 0.43, 27.21], [-6.54, 0.43, 37.66], [-8.05, 4.71, 37.86], [-8.06, 4.71, 35.64], [-6.54, 0.43, 35.66], [-6.54, 0.43, 33.55], [-8.05, 4.71, 33.52], [-8.06, 4.71, 31.38], [-6.54, 0.43, 31.43], [-6.54, 0.43, 29.29], [-8.05, 4.71, 29.25], [-8.06, 4.72, 27.03], [-6.54, 0.43, 27.19], [-3.5, 0.43, 37.66], [-5.02, 4.71, 37.86], [-5.02, 4.71, 35.64], [-3.5, 0.43, 35.66], [-3.5, 0.43, 33.55], [-5.02, 4.71, 33.52], [-5.02, 4.7, 31.38], [-3.5, 0.42, 31.43], [-3.51, 0.42, 29.3], [-5.02, 4.7, 29.25], [-5.02, 4.71, 27.03], [-3.5, 0.41, 27.21], [-0.47, 0.43, 37.66], [-1.98, 4.71, 37.86], [-1.99, 4.71, 35.64], [-0.47, 0.43, 35.66], [-0.47, 0.43, 33.55], [-1.98, 4.71, 33.52], [-1.99, 4.7, 31.38], [-0.47, 0.42, 31.44], [-0.46, 0.42, 29.31], [-1.98, 4.7, 29.25], [-1.99, 4.68, 27.08], [-0.45, 0.41, 27.23]], "relaxed_positions_A": [[-6.68, 5.68, 6.94], [-9.08, 0.58, 7.96], [-8.26, 3.66, 7.94], [-10.02, 2.44, 8.7], [-7.54, 5.33, 8.58], [-6.84, 1.29, 9.22], [-6.0, 4.36, 9.19], [-8.38, 4.96, 10.29], [-9.23, 2.14, 10.73], [-6.59, 2.76, 11.73], [-5.75, 0.16, 11.78], [-7.59, 4.68, 12.4], [-10.12, 1.83, 12.4], [-9.43, 3.51, 13.01], [-8.57, 0.91, 13.06], [-5.91, 1.52, 14.09], [-6.73, 4.38, 14.48], [-9.13, 4.99, 15.5], [-8.28, 2.39, 15.55], [-10.12, 1.22, 16.16], [-7.59, 4.07, 16.16], [-6.9, 0.04, 16.78], [-6.04, 3.15, 16.82], [-8.44, 3.76, 17.85], [-9.26, 0.92, 18.24], [-6.6, 1.53, 19.27], [-5.75, 4.64, 19.31], [-7.56, 3.46, 19.97], [-10.11, 0.6, 19.91], [-9.36, 2.27, 20.49], [-8.63, 5.32, 20.78], [-5.85, 0.39, 21.73], [-5.12, 3.41, 22.79], [-7.77, 3.55, 22.6], [-8.14, 4.78, 25.15], [-9.55, 5.02, 23.15], [-6.53, 2.69, 23.9], [-4.91, 4.8, 25.16], [-5.12, 1.87, 25.13], [-7.95, 1.94, 25.16], [-1.62, 5.68, 6.94], [-4.02, 0.58, 7.96], [-3.2, 3.66, 7.94], [-4.96, 2.44, 8.7], [-2.48, 5.33, 8.58], [-1.78, 1.29, 9.22], [-0.94, 4.36, 9.19], [-3.33, 4.96, 10.29], [-4.17, 2.14, 10.73], [-1.53, 2.76, 11.73], [-0.69, 0.16, 11.78], [-2.53, 4.68, 12.4], [-5.06, 1.83, 12.4], [-4.37, 3.51, 13.01], [-3.51, 0.91, 13.06], [-0.86, 1.52, 14.09], [-1.67, 4.38, 14.48], [-4.07, 4.99, 15.5], [-3.22, 2.39, 15.55], [-5.06, 1.22, 16.16], [-2.53, 4.07, 16.16], [-1.84, 0.04, 16.78], [-0.99, 3.15, 16.82], [-3.38, 3.76, 17.85], [-4.2, 0.92, 18.24], [-1.54, 1.53, 19.27], [-0.69, 4.64, 19.31], [-2.49, 3.45, 19.91], [-5.06, 0.63, 19.93], [-4.36, 2.33, 20.49], [-3.53, 5.38, 20.66], [-0.64, 0.3, 21.74], [-2.37, 4.07, 22.33], [-1.94, 4.51, 25.12], [-2.78, 1.43, 22.76], [-4.13, 5.4, 23.01], [-2.24, 2.9, 23.87], [-14.22, 4.65, 25.21], [-14.27, 1.8, 25.16], [-2.01, 1.57, 25.29], [-11.74, 5.68, 6.94], [-14.14, 0.58, 7.96], [-13.32, 3.66, 7.94], [-15.08, 2.44, 8.7], [-12.6, 5.33, 8.58], [-11.89, 1.29, 9.22], [-11.06, 4.36, 9.19], [-13.44, 4.96, 10.29], [-14.29, 2.14, 10.73], [-11.65, 2.76, 11.73], [-10.81, 0.16, 11.78], [-12.65, 4.68, 12.4], [0.0, 1.83, 12.4], [-14.49, 3.51, 13.01], [-13.63, 0.91, 13.06], [-10.97, 1.52, 14.09], [-11.79, 4.38, 14.48], [-14.19, 4.99, 15.5], [-13.33, 2.39, 15.55], [0.0, 1.22, 16.16], [-12.65, 4.07, 16.16], [-11.96, 0.04, 16.78], [-11.1, 3.15, 16.82], [-13.5, 3.76, 17.85], [-14.32, 0.92, 18.24], [-11.66, 1.53, 19.27], [-10.8, 4.64, 19.31], [-12.55, 3.44, 19.99], [-15.13, 0.6, 19.94], [-14.46, 2.31, 20.5], [-13.56, 5.31, 20.75], [-11.07, 0.31, 21.5], [-10.95, 3.72, 22.0], [-13.39, 3.12, 22.65], [-12.42, 0.52, 23.68], [-14.14, 5.16, 23.02], [-11.65, 2.19, 22.94], [-10.91, 4.66, 25.16], [-9.79, 1.49, 23.23], [-11.02, 1.92, 25.32], [-12.6, 3.27, 37.66], [-14.12, 1.84, 37.86], [-14.12, 1.84, 35.64], [-12.6, 3.27, 35.66], [-12.6, 3.27, 33.55], [-14.12, 1.84, 33.52], [-14.12, 1.84, 31.4], [-12.6, 3.27, 31.43], [-12.61, 3.27, 29.3], [-14.11, 1.84, 29.26], [-14.13, 1.83, 26.93], [-12.61, 3.27, 27.21], [-9.57, 3.27, 37.66], [-11.09, 1.84, 37.86], [-11.09, 1.84, 35.64], [-9.57, 3.27, 35.66], [-9.57, 3.27, 33.55], [-11.09, 1.84, 33.52], [-11.09, 1.84, 31.39], [-9.57, 3.27, 31.43], [-9.57, 3.28, 29.3], [-11.09, 1.84, 29.26], [-11.1, 1.84, 27.07], [-9.56, 3.28, 27.24], [-6.53, 3.27, 37.66], [-8.05, 1.84, 37.86], [-8.05, 1.84, 35.64], [-6.53, 3.27, 35.66], [-6.53, 3.27, 33.55], [-8.05, 1.84, 33.52], [-8.05, 1.84, 31.37], [-6.54, 3.27, 31.43], [-6.54, 3.28, 29.28], [-8.05, 1.85, 29.23], [-8.06, 1.86, 27.08], [-6.53, 3.29, 27.19], [-3.5, 3.27, 37.66], [-5.02, 1.84, 37.86], [-5.02, 1.84, 35.64], [-3.5, 3.27, 35.66], [-3.5, 3.27, 33.55], [-5.02, 1.84, 33.52], [-5.02, 1.84, 31.37], [-3.5, 3.27, 31.43], [-3.51, 3.27, 29.29], [-5.02, 1.84, 29.23], [-5.02, 1.85, 27.11], [-3.5, 3.26, 27.2], [-0.46, 3.27, 37.66], [-1.98, 1.84, 37.86], [-1.98, 1.84, 35.64], [-0.46, 3.27, 35.66], [-0.46, 3.27, 33.55], [-1.98, 1.84, 33.52], [-1.98, 1.84, 31.37], [-0.46, 3.27, 31.44], [-0.44, 3.26, 29.3], [-1.98, 1.84, 29.27], [-1.97, 1.82, 27.2], [-0.46, 3.25, 27.23], [-12.6, 0.41, 37.66], [-14.12, 4.69, 37.86], [-14.12, 4.69, 35.64], [-12.6, 0.41, 35.66], [-12.6, 0.42, 33.55], [-14.12, 4.69, 33.52], [-14.12, 4.69, 31.38], [-12.6, 0.42, 31.43], [-12.61, 0.41, 29.3], [-14.12, 4.69, 29.25], [-14.12, 4.68, 27.06], [-12.61, 0.41, 27.2], [-9.57, 0.41, 37.66], [-11.09, 4.69, 37.86], [-11.09, 4.69, 35.64], [-9.57, 0.41, 35.66], [-9.57, 0.42, 33.55], [-11.09, 4.69, 33.52], [-11.08, 4.69, 31.39], [-9.57, 0.42, 31.43], [-9.57, 0.42, 29.3], [-11.09, 4.7, 29.24], [-11.07, 4.7, 26.98], [-9.57, 0.42, 27.22], [-6.53, 0.41, 37.66], [-8.05, 4.69, 37.86], [-8.05, 4.69, 35.64], [-6.53, 0.41, 35.66], [-6.53, 0.42, 33.55], [-8.05, 4.69, 33.52], [-8.05, 4.7, 31.38], [-6.54, 0.42, 31.43], [-6.54, 0.41, 29.28], [-8.05, 4.7, 29.24], [-8.06, 4.71, 27.0], [-6.54, 0.42, 27.2], [-3.5, 0.41, 37.66], [-5.02, 4.69, 37.86], [-5.02, 4.69, 35.64], [-3.5, 0.41, 35.66], [-3.5, 0.42, 33.55], [-5.02, 4.69, 33.52], [-5.02, 4.69, 31.38], [-3.5, 0.41, 31.43], [-3.51, 0.41, 29.3], [-5.02, 4.69, 29.24], [-5.01, 4.7, 27.03], [-3.51, 0.4, 27.22], [-0.46, 0.41, 37.66], [-1.98, 4.69, 37.86], [-1.98, 4.69, 35.64], [-0.46, 0.41, 35.66], [-0.46, 0.42, 33.55], [-1.98, 4.69, 33.52], [-1.98, 4.69, 31.37], [-0.46, 0.41, 31.44], [-0.45, 0.41, 29.3], [-1.98, 4.69, 29.24], [-1.98, 4.67, 27.1], [-0.45, 0.4, 27.24]], "largest_force_eV_per_A": 0.06}, "notes_on_the_results": {"warnings": ["Alone, the slab of CaPdF₆ carries a field, by which its bare levels were moved 0.14 eV.", "The joined cell has rearranged, moving an atom of F in CaPdF₆ by 3.1 Å, and another search could end elsewhere.", "The crystals have begun to react or mix, and the values include that. These atoms have lost at least half of their shortest bonds to their own crystal, and are bonded to the other: 5 F of CaPdF₆ (from Pd to Ti).", "Alone, the slab of CaPdF₆ has rearranged, moving an atom of F by 1.4 Å. Its bare levels are that slab's, and the work is measured against it."]}, "run_times": ["structure search with the learned potential PET-MAD and D3 (240 atoms): 679 s on 16 vCPUs (AMD EPYC).", "r²SCAN+rVV10 potentials and edges of a bulk crystal in our DFT code (8 atoms): 11 s on 16 vCPUs (Intel Xeon).", "HSE06 band edges of a bulk crystal in our DFT code (8 atoms): 24 s on 16 vCPUs (AMD EPYC).", "r²SCAN+rVV10 relaxation of a slab in our DFT code, 3 runs (120 to 240 atoms): 167 to 1,955 s each on 16 vCPUs (AMD EPYC).", "r²SCAN+rVV10 single point of a slab in our DFT code (240 atoms): 557 s on 60 vCPUs (Intel Xeon).", "r²SCAN+rVV10 single point of a slab in our DFT code, 2 runs (120 atoms): 78 to 91 s each on 16 vCPUs (AMD EPYC)."]}